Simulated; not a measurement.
{"property": "segregation of a dopant, solute or vacancy to a planar fault", "host": "Au", "host_structure": "fcc", "fault": "coherent twin boundary on (1 1 1)", "guest": "interstitial N", "series": ["Interstitials at the coherent twin boundary on (1 1 1) in fcc Au"], "definition": "A segregation energy is that of the cell with the guest at a site, less that with it at the reference, 5.4 Å from the fault's middle. A negative one means that the fault binds the guest.", "method": "r²SCAN in VASP 6.6.1, with plane waves and PAW, in a fixed periodic cell of 168 sites, in which the faults lie 17 Å apart and the guest 10.1 Å from its images. The learned potential PET-MAD, which knows no charge, relaxed 11 starts, in the empty spheres near the fault and far from it. r²SCAN relaxed every atom from 6 starts, among them the potential's lowest forms, with no shake to break a start's symmetry. It took the PAW files Au and N, and our own optimiser moved the atoms. Any Bader charges are critic2's, on VASP's grid, and any moments are within the PAW spheres. The plane waves had a cutoff of 500 eV, with Gaussian smearing of 0.2 eV, and energies are taken to zero width. It was relaxed on 4×4×1 k-points, and its energy is on 6×6×2. Each final structure was run with and without spin, on the coarser mesh, and the lower state kept. PBEsol and RPBE repeated the main sites as single points on r²SCAN's structures, at 500 and 500 eV. The structures were scaled by 0.989 for PBEsol and 1.017 for RPBE, which brings the pure host to that functional's own volume. There is no spin–orbit coupling, and no vibration or temperature. Neighbours are listed out to 3.56 Å, or to 1.22 times the nearest one's distance if that is more. The clean fault's and the perfect crystal's values are from smaller cells, with their own meshes and cutoffs.", "known_errors": "These segregation energies haven't been checked against measurements. Wider or longer cells, or denser k-meshes, moved the energies of ten substitutional solutes in nonmagnetic elemental metals by 0.005 eV (5%) on average, and at most by 0.02. Larger cells weren't tried in compounds. A search with three times the starts and no symmetry changed one of 13 cases drawn at random, none of them an interstitial, by over 0.01 eV. That was Ni in TiN, by 0.06, which can leave its site in several directions. A metal's expansion is an estimate, corrected by the finer mesh's stress and a guessed stiffness, and can differ by 0.05 Å from its relaxed structure's. Any checks and tests that are quoted were made in another program, our DFT code, on like cells. On six nonmagnetic solutes in metals, the two programs' segregation energies differed on average by 0.005 eV (6%) in r²SCAN, and 0.006 (9%) in PBEsol and RPBE.", "segregation_energy_on_the_lowest_site_found_in_the_fault's_own_layers_eV": {"r2SCAN": -0.073, "PBEsol": -0.083, "RPBE": -0.059}, "agreement": "The methods agree on the sign. They span 0.024, or 33% of their mean size.", "sites": [{"height_ang": -0.48, "segregation_energy_eV": {"r2SCAN": 0.117}, "r2SCAN": {"neighbours_ang": "3 Au at 2.077, 1 Au at 2.123, 1 Au at 2.964, 3 Au at 3.352, 6 Au at 3.531", "bader_charge_e": -0.8, "segregation_on_the_coarser_mesh_eV": 0.122}}, {"height_ang": -1.75, "segregation_energy_eV": {"r2SCAN": -0.073, "PBEsol": -0.083, "RPBE": -0.059}, "r2SCAN": {"neighbours_ang": "4 Au at 2.075, 3 Au at 3.385, 6 Au at 3.440, 3 Au at 3.489", "bader_charge_e": -0.7, "segregation_on_the_coarser_mesh_eV": -0.072}}, {"height_ang": -3.0, "segregation_energy_eV": {"r2SCAN": -0.025}, "r2SCAN": {"neighbours_ang": "3 Au at 2.073, 1 Au at 2.078, 3 Au at 3.389, 6 Au at 3.440, 3 Au at 3.483", "bader_charge_e": -0.7, "segregation_on_the_coarser_mesh_eV": -0.024}}, {"height_ang": 4.17, "segregation_energy_eV": {"r2SCAN": 0.002}, "r2SCAN": {"neighbours_ang": "4 Au at 2.071, 3 Au at 3.396, 6 Au at 3.442, 3 Au at 3.477", "bader_charge_e": -0.7, "segregation_on_the_coarser_mesh_eV": 0.002}}, {"height_ang": 5.39, "role": "the reference", "stands_at_eV": 0.0, "r2SCAN": {"neighbours_ang": "4 Au at 2.072, 3 Au at 3.397, 6 Au at 3.438, 3 Au at 3.482", "bader_charge_e": -0.7}}, {"height_ang": -8.34, "segregation_energy_eV": {"r2SCAN": 0.53}, "r2SCAN": {"neighbours_ang": "2 Au at 2.231, 1 Au at 2.238, 1 Au at 2.244, 2 Au at 2.249, 1 Au at 3.534, 2 Au at 3.559", "bader_charge_e": -0.8, "segregation_on_the_coarser_mesh_eV": 0.534}}], "relaxation_volume_at_the_reference_from_the_cell's_pressure_r2SCAN_ang3": 13.8, "clean_fault_r2SCAN": {"energy_mJ_per_m2": 14.7, "expansion_along_the_normal_ang": 0.02, "volume_for_each_site_ang3": 17.6}, "perfect_crystal_r2SCAN": {"space_group": "Fm-3m (225)", "unstrained_cell_to_which_the_indices_refer": {"a_ang": 4.127, "b_ang": 4.127, "c_ang": 4.127, "alpha": 90.0, "beta": 90.0, "gamma": 90.0}, "bulk_modulus_at_fixed_shape_and_sites_GPa": 155}, "structures_r2SCAN": {"about": "The atoms are those nearest the guest, in Å from it, with z along the fault's normal.", "cell_ang": [[8.754, -5.054, 0.0], [0.0, 10.108, 0.0], [0.0, 0.0, 33.417]], "at_a_height_of_-1.75_ang": ["N 0.000 0.000 0.000", "Au 1.685 0.973 -0.721", "Au 0.000 0.000 2.075", "Au 0.000 -1.946 -0.721", "Au -1.685 0.973 -0.721", "Au -2.876 -1.661 -0.652", "Au 2.876 -1.661 -0.652", "Au 0.000 3.321 -0.652", "Au 1.487 2.537 1.785", "Au 2.940 0.020 1.785", "Au -1.453 -2.556 1.785", "Au 1.453 -2.556 1.785", "Au -2.940 0.020 1.785", "Au -1.487 2.537 1.785", "Au -1.457 -0.841 -3.056", "Au 1.457 -0.841 -3.056", "Au 0.000 1.683 -3.056", "Au 1.458 -4.309 -0.653", "Au -3.003 3.417 -0.653", "Au 1.496 0.864 4.260", "Au 0.000 -1.728 4.260", "Au -1.496 0.864 4.260", "Au 2.973 1.716 -3.102", "Au 0.000 -3.433 -3.102", "Au -2.973 1.716 -3.102", "Au -4.344 -2.508 1.763", "Au 0.000 5.016 1.763", "Au 4.344 -2.508 1.763", "Au -2.893 -1.670 4.163", "Au 2.893 -1.670 4.163"], "at_the_reference": ["N 0.000 0.000 0.000", "Au 1.683 0.972 -0.719", "Au 0.000 -1.944 -0.719", "Au -1.683 0.972 -0.719", "Au 0.000 0.000 2.073", "Au -2.891 -1.669 -0.631", "Au 2.891 -1.669 -0.631", "Au 0.000 3.338 -0.631", "Au 1.476 2.535 1.795", "Au 2.933 0.011 1.795", "Au -1.457 -2.545 1.795", "Au 1.457 -2.545 1.795", "Au -2.933 0.011 1.795", "Au -1.476 2.535 1.795", "Au -1.460 -0.843 -3.047", "Au 0.000 1.686 -3.047", "Au 1.460 -0.843 -3.047", "Au 1.465 -4.297 -0.631", "Au -2.989 3.417 -0.631", "Au -1.493 -0.862 4.257", "Au 0.000 1.724 4.257", "Au 1.493 -0.862 4.257", "Au 2.976 1.718 -3.084", "Au 0.000 -3.436 -3.084", "Au -2.976 1.718 -3.084", "Au -4.357 -2.515 1.778", "Au 0.000 5.031 1.778", "Au 4.357 -2.515 1.778", "Au 2.916 1.684 4.174", "Au 0.000 -3.367 4.174"]}, "run_times": ["r²SCAN relaxation of the perfect crystal, in VASP (1 atoms): 424 s on 16 vCPUs (AMD EPYC).", "r²SCAN relaxation of a fault, with single points of it and of the perfect crystal, in VASP (14 atoms): 2,223 s on 32 vCPUs (AMD EPYC).", "a search of a guest's sites and forms on the learned potential PET-MAD (168 atoms): 42 s on 16 vCPUs (Intel Xeon).", "r²SCAN runs of the wide cell without a guest, in VASP, 2 runs (168 atoms): 9,376 to 20,557 s each on 32 vCPUs (AMD EPYC).", "r²SCAN relaxation and single point of a guest at one site, in VASP, 6 runs (169 atoms): 12,364 to 45,006 s each on 32 vCPUs (AMD EPYC, Intel Xeon).", "PBEsol search for the perfect crystal's volume, in VASP (1 atoms): 59 s on 16 vCPUs (Intel Xeon).", "PBEsol single points on r²SCAN's structures, in VASP, 2 runs (169 atoms): 14,606 to 15,315 s each on 32 vCPUs (AMD EPYC).", "RPBE search for the perfect crystal's volume, in VASP (1 atoms): 77 s on 16 vCPUs (Intel Xeon).", "RPBE single points on r²SCAN's structures, in VASP, 2 runs (169 atoms): 15,018 to 15,356 s each on 32 vCPUs (AMD EPYC, Intel Xeon)."]}